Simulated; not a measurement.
{"formula": "FrSc5Te8", "space_group": "C2/m", "property": "Bader charges", "method": {"name": "r²SCAN+rVV10, with Bader's analysis of the density", "program": "our DFT code", "known_error": "In our tests on over 100 crystals, our DFT code's and VASP's mean charges of an element differed by 0.01 e in the median, and by about 0.3 e at most, in perchlorates, where our DFT code's match a calculation with all the electrons."}, "notes": ["Sites are numbered by element in the order of the structure's list, and are given only where an element's atoms differ by 0.05 e or more.", "A Bader charge is not an oxidation state: in a salt it's usually smaller, and in an alloy it also counts how the atoms share the space.", "Our own script averages the atoms' charges, and gives any maximum of the density on a bond between two like atoms of a non-metal or metalloid to those atoms.", "The values leave out spin–orbit coupling.", "The remaining notes are on the crystal's structure and ground state.", "Nearly all the compounds of Fr from which the hull is built are copies of like elements' compounds, so a missing competing phase is likelier than usual.", "Without spin–orbit coupling, a narrow gap in r²SCAN+rVV10 of a compound of Sb, Te, Hg or Tl can be too wide as well as too narrow.", "With spin–orbit coupling a gap in r²SCAN+rVV10 is usually too narrow, so it needn't be nearer the real one than the gap without."], "values": {"mean_charges_e": {"Fr": 0.8, "Sc": 1.69, "Te": -1.16}, "charges_of_unlike_sites_e": {"Te1": -1.17, "Te2": -1.22, "Te3": -1.11, "Te4": -1.13}, "mean_basin_volumes_Å3": {"Fr": 42.7, "Sc": 11.8, "Te": 43.1}}, "structure": {"cell": {"a": 21.395, "b": 4.156, "c": 10.334, "beta": 103.9}, "sites": [["Fr", "2a", 0, 0, 0], ["Sc", "2d", 0, 0.5, 0.5], ["Sc", "4i", 0.1572, 0, 0.4813], ["Sc", "4i", 0.205, 0, 0.8446], ["Te", "4i", 0.0746, 0, 0.6663], ["Te", "4i", 0.2614, 0, 0.3394], ["Te", "4i", 0.3348, 0, 0.0015], ["Te", "4i", 0.4129, 0, 0.6786]], "relaxed_in": "r²SCAN+rVV10", "starting_structure": "a guess, made by putting other elements into another crystal's structure, with its cell estimated from like compounds, by learned potentials and a fit to DFT's volumes"}, "ground_state": {"method": "r²SCAN+rVV10", "program": "our DFT code", "energy_above_hull_meV_per_atom": 0, "magnetic_order": "none"}, "run_times": {"this_property": ["Our DFT code, r²SCAN+rVV10 single point with Bader charges (14 atoms, 108 k-points): 32 s on 16 vCPUs (Intel Xeon)."]}}